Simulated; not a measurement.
{"formula": "V10Ge6C", "space_group": "P-31m", "property": "orbital make-up of the electronic states", "method": {"name": "r²SCAN, with Löwdin's projections of the states", "program": "our DFT code", "known_error": "In our tests on 61 crystals, our DFT code and VASP agreed within 0.05 eV on a centre and 1 point on a share nine times in ten, but another choice of orbitals often changes a share by 10 to 60% of itself, and typically moves a centre by 0.1 eV, or by 0.3 for an early metal's d and 0.7 for a metal's p."}, "notes": ["Our DFT code projects the states on free atoms' orbitals, made orthogonal by Löwdin's method, and our own script averages over energy, so counts and shares are approximate.", "A shell's centre is the mean energy of the middle 80% of its filled states, over all its element's atoms, and its marks are the means around their 10% and 90% points. Its count includes its share of the bonds, so a formally empty shell has one too.", "Energies are from the Fermi level, and states are counted down to −17 eV. A shell may have gaps between its marks, so its centre is a mean and needn't be a level. Weight in a distant band can pull a mark far out, and the centre too.", "Densities of states are of both spins, and are converged to about 5%, except beside narrow peaks and in dips. Those at the Fermi level are averaged over about 0.1 eV, so beside a steep edge they take in its tail.", "The rest of the states lies in shells that aren't named, such as most elements' outer s, or in no orbital, as between the atoms. Most metals' empty p shells aren't projected on, so their neighbours' counts and shares take in part of that weight."], "caution": "The crystal's structure or ground state is in some doubt; see the notes after the results.", "structure": {"cell": {"a": 7.247, "c": 4.892}, "sites": [["V", "2c", "1/3", "2/3", 0], ["V", "2d", "1/3", "2/3", 0.5], ["V", "6k", 0.2337, 0, 0.2437], ["Ge", "6k", 0.3984, 0, 0.745], ["C", "1a", 0, 0, 0]], "relaxed_in": "r²SCAN", "starting_structure": "a guess, made by putting other elements into another crystal's structure, and relaxing or resizing it with learned potentials"}, "values": {"filled_shells": {"V 3d": {"electrons_per_atom": 4.0, "centre_eV": -2.19, "lower_mark_eV": -5.3, "upper_mark_eV": -0.5}, "Ge 4s": {"electrons_per_atom": 1.3, "centre_eV": -9.85, "lower_mark_eV": -11.6, "upper_mark_eV": -6.1}, "Ge 4p": {"electrons_per_atom": 3.1, "centre_eV": -4.02, "lower_mark_eV": -7.1, "upper_mark_eV": -2.1}, "C 2p": {"electrons_per_atom": 3.3, "centre_eV": -4.5, "lower_mark_eV": -6.1, "upper_mark_eV": -2.9}}, "states_at_the_fermi_level_per_eV_per_atom": 0.69, "mean_states_per_eV_per_atom_in_ranges_from_the_fermi_level": {"−1.5 to 0 eV": 0.61, "−0.3 to 0 eV": 0.51, "0 to 0.3 eV": 0.84, "0 to 1.5 eV": 1.01}, "shares_at_the_fermi_level_percent": {"V 3d": 93, "Ge 4p": 4, "the rest": 3}, "states_at_the_fermi_level_per_eV_per_atom_of_its_element": {"V 3d": 1.09, "Ge 4s": 0.005, "Ge 4p": 0.071, "C 2p": 0.032}}, "ground_state": {"method": "r²SCAN", "program": "our DFT code", "energy_above_hull_meV_per_atom": 0, "magnetic_order": "ferrimagnetic", "kind_of_order_is_decided_in_this_method": false}, "notes_on_the_results": {"notes": ["Within 1.5 eV of the Fermi level the density of states, per eV and atom and averaged over about 0.1 eV, is highest (1.30) at +0.65 eV. Within 1.5 eV of the Fermi level it is lowest (0.41) at −0.25 eV.", "The remaining notes are on the crystal's structure and ground state.", "The magnetic order is undecided, since the lowest states are too close to rank with confidence. DFT often gives a metal weak moments that the real one lacks, so this one's may not be real."]}, "run_times": {"this_property": ["Our DFT code, r²SCAN single point with density of states (17 atoms, 252 k-points, 1,694-point k-mesh for the density of states, spin-polarised): 1.7 min on 16 vCPUs (AMD EPYC)."]}}